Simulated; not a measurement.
{"what": "One Ar atom of 35 eV hits a free monolayer of h-BN, along the normal, as an ion from a plasma would", "aimed_at": "a point 0.1 Å from the middle of the widest gap between the top atoms", "series": "Other records change one of the energy, the projectile, the angle, the aim and the surface.", "method": "Born–Oppenheimer dynamics on r²SCAN forces from plane-wave PAW DFT in VASP, at a cutoff of 400 eV, with the PAW files B_GW, N_GW_new and Ar_GW, the Γ point, Gaussian smearing of 0.08 eV and no dipole correction. Our script moved the atoms by velocity Verlet, with a varying time step. The slab was relaxed in r²SCAN, to forces of 0.01 eV/Å, and starts at rest, with no thermal or zero-point motion. The Ar arrives as a neutral atom with 35 eV far from the surface, and stands for an ion that has been neutralised on its way in. Atoms over 8.1 Å to the side of the first contact have a weak friction, which takes up what would have spread sideways, unless the projectile has touched them or they're off their sites. Spin-polarised states are tried as atoms come loose. They're also tried every 70 steps while a bond is broken. If a trial's state is lower, and the atom or group that gains the moment is loose, that gets the difference back as motion, having been pulled back by too high a state. Otherwise the difference is lost. Whatever comes clear of the slab is taken out of the cell, and its energy is corrected for the rest of its way by calculating it and the slab apart. The run ends 60 fs after the last atom had 1 eV or was on its way out, or at a limit of time or steps. It goes on for up to 510 fs after the hardest collision while a halogen, or a projectile heavier than He, is driven in and most of the energy is potential, since it may then rebound. If a bond has changed, or the slab has gained or lost an atom, it's then relaxed with its back held, which is a sudden quench.", "surface": "The sheet has the bulk crystal's lattice, and hangs free. The cell is B₇₅N₇₅, over 406 Å², and 0.0 Å thick.", "known_errors": "This is one trajectory, and no yield or mean. The first collision changes smoothly with the aim and the energy, but what leaves and what damage stays can change wholly with a shift of a few tenths of an Å, as a real surface's vibrations would bring. The surface is undamaged, where one under a plasma is soon disordered. The electrons stay in their ground state, so an ion's neutralisation energy and any heating of the electrons are left out. Along the part of its path that lies no more than 1 Å outside the slab, Lindhard and Scharff's formula puts the projectile's loss to them at 0.4 eV (1% of its energy), which is only a rough guide for so slow an atom, and ignores the slab's gap, which should lessen it. The usual cells' sizes and frictions were tested with the learned potential NEP89 and a ZBL repulsion, on 780 impacts of Ar at 25 to 75 eV on 13 surfaces, against cells of about 800 to 1,500 atoms, which for the amorphous ones were wider but no deeper. The projectile's fate was the same in 97%, and the energy that it kept differed by a mean 0.4% of the impact's. Where either cell lost an atom off its top, both lost as many in about 70%. The counts of broken bonds differed by 28% of their mean. The sheet has no substrate, which would stiffen it, and could catch or send back what passes through. This sort of impact hasn't been checked against measurements.", "depths": "Depths count down from the host's top, which is the highest atom of its own elements in the slab at rest, outside any loose molecule, and are negative above that. Bonds are judged by distance.", "first_atoms_near_the_line_of_flight_in_r²SCAN": [{"atom": "N", "depth_Å": 0.0, "off_the_line_by_Å": 1.35, "bonded_to": "3 B", "its_shortest_bond_Å": 1.44, "Bader_charge_e": -2.22}, {"atom": "B", "depth_Å": 0.0, "off_the_line_by_Å": 1.38, "bonded_to": "3 N", "its_shortest_bond_Å": 1.44, "Bader_charge_e": 2.22}, {"atom": "B", "depth_Å": 0.0, "off_the_line_by_Å": 1.41, "bonded_to": "3 N", "its_shortest_bond_Å": 1.44, "Bader_charge_e": 2.21}, {"atom": "N", "depth_Å": 0.0, "off_the_line_by_Å": 1.48, "bonded_to": "3 B", "its_shortest_bond_Å": 1.44, "Bader_charge_e": -2.21}], "outcome_in_r²SCAN": "The Ar is reflected, and keeps 1.92 eV (5.5% of its energy). Nothing else leaves within 194 fs. No bond is left broken or new.", "the_trajectory_in_r²SCAN": {"fs": 194, "steps": 95, "the_projectile's_greatest_depth_Å": -0.28, "its_closest_approaches_Å": {"B": 1.72, "N": 1.85}, "what_came_clear": [{"what": "Ar", "through": "the top", "clear_after_fs": 133, "kinetic_energy_far_away_eV": 1.92, "degrees_from_the_normal": 4, "turned_by_degrees": 176, "cost_of_the_rest_of_its_way_when_taken_out_eV": 0.03}], "greatest_kinetic_energy_of_one_of_the_slab's_atoms_eV": {"B": {"in_the_trajectory": 2.21, "from_a_head-on_collision_of_two_free_atoms": 23.47}, "N": {"in_the_trajectory": 4.27, "from_a_head-on_collision_of_two_free_atoms": 26.91}}, "where_the_energy_is_at_the_end_eV": {"the_motion_of_all_that_left": 1.92, "the_motion_of_all_that_stayed": 13.11, "potential_energy": 17.54, "taken_up_by_friction": 2.4, "lost_by_the_total's_error": 0.02}, "some_steps": {"columns": ["fs", "the projectile's depth, Å", "its kinetic energy, eV", "its nearest atom, Å", "the slab's kinetic energy, eV", "the potential energy, eV"], "rows": [[1.0, -3.22, 35.02, "N 3.49", 0.0, -0.02], [6.0, -2.57, 34.67, "N 2.90", 0.0, 0.32], [11.1, -1.92, 32.11, "N 2.36", 0.04, 2.81], [16.6, -1.28, 22.02, "B 1.93", 1.15, 11.82], [19.2, -1.03, 15.55, "B 1.81", 3.15, 16.32], [26.3, -0.58, 4.26, "B 1.72", 11.19, 19.51], [66.9, -0.57, 0.77, "B 2.81", 17.93, 16.14], [92.5, -1.17, 1.57, "N 2.83", 16.52, 16.5], [114.2, -1.81, 1.93, "N 3.33", 15.99, 16.52], [154.6, null, null, null, 17.3, 14.61]]}}, "the_hardest_collision": {"about": "The step with the greatest force on the projectile, before anything had left. Its potential energy counts from the slab at rest and the projectile far away, and is a single point in each method on r²SCAN's structures.", "fs": 19.2, "depth_Å": -1.03, "nearest_atom": "B", "distance_Å": 1.81, "r²SCAN_force_eV_per_Å": 27.3, "the_projectile's_kinetic_energy_eV": 15.55, "potential_energy_eV": {"r²SCAN": 16.32, "r²SCAN+rVV10": 16.18, "PBEsol": 15.12, "RPBE": 16.5}, "the_methods'_spread": "1.38 eV, which is 4% of the impact's energy"}, "starting_structure": {"about": "36 atoms at and beneath the first contact, relaxed in r²SCAN. All places are in Cartesian Å, with x and y from the aim, and z from the host's top. The line of flight crosses x = y = 0 at z = 0.00.", "cell": [[18.754, -10.828, 0.0], [0.0, 21.655, 0.0], [0.0, 0.0, 14.0]], "r²SCAN_gap_on_these_k-points_eV": 5.44, "atoms": ["N 1.16 0.69 0.00", "B 1.16 -0.76 0.00", "B -0.09 1.41 0.00", "N -0.09 -1.48 0.00", "N -1.34 0.69 0.00", "B -1.34 -0.76 0.00", "B 2.41 1.41 0.00", "N 2.41 -1.48 0.00", "N -0.09 2.85 0.00", "B -0.09 -2.92 0.00", "B -2.59 1.41 0.00", "N -2.59 -1.48 0.00", "N 3.66 0.69 0.00", "N 2.41 2.85 0.00", "B 3.66 -0.76 0.00", "B 1.16 3.58 0.00", "B 2.41 -2.92 0.00", "B -1.34 3.58 0.00", "N 1.16 -3.64 0.00", "N -2.59 2.85 0.00", "N -1.34 -3.64 0.00", "N -3.84 0.69 0.00", "B -2.59 -2.92 0.00", "B -3.84 -0.76 0.00", "B 4.91 1.41 0.00", "B 3.66 3.58 0.00", "N 4.91 -1.48 0.00", "N 1.16 5.02 0.00", "N 3.66 -3.64 0.00", "N -1.34 5.02 0.00", "B 1.16 -5.09 0.00", "B -3.84 3.58 0.00", "B -1.34 -5.09 0.00", "B -5.09 1.41 0.00", "N -3.84 -3.64 0.00", "N -5.09 -1.48 0.00"]}, "run_times": ["r²SCAN relaxation in VASP (150 atoms): 1,069 s on 32 vCPUs (AMD EPYC).", "single points of a free atom or molecule in VASP, in several spin states (r²SCAN) (1 atoms): 32 s on 16 vCPUs (AMD EPYC).", "a leg of a r²SCAN trajectory in VASP, 2 runs (151 atoms): 5,125 to 7,367 s each on 32 vCPUs (AMD EPYC).", "single points in VASP (r²SCAN, r²SCAN+rVV10, PBEsol, RPBE), 2 runs (150 to 151 atoms): 345 to 364 s each on 32 vCPUs (Intel Xeon).", "single points of a free atom or molecule in VASP, in several spin states (r²SCAN, r²SCAN+rVV10, PBEsol, RPBE) (1 atoms): 54 s on 16 vCPUs (AMD EPYC).", "r²SCAN single point in VASP, with Bader's charges by critic2 (150 atoms): 297 s on 32 vCPUs (Intel Xeon)."]}